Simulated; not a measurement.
{"property": "local vibrational modes of a defect", "host": "3C-SiC", "formula": "SiC", "defect": "C on a site of Si paired with O on a site of C", "symbol": "C_Si–O_C", "charge": "+1", "space_group_of_the_host": "F-43m", "series": ["Local modes of C on a site of Si paired with another defect, in 3C-SiC", "Local modes of C_Si–O_C in 3C-SiC, by charge", "Local modes of C_Si–O_C(+1) across hosts"], "method": "Every value is calculated by DFT, and not measured, in the plane-wave PAW program VASP 6.6.1, and is in the meta-GGA r²SCAN unless it's under another method's name. The cell has 90 sites, on the lattice of r²SCAN in our DFT code, with one mean-value k-point, a cutoff of 500 eV and the PAW files C_GW_new, O_GW_new and Si. Its charge has a uniform background, and its forces no correction for that. Each run began with a rough one in PBEsol, from neutral atoms, whose mismatch in charge can set off a BRMIX warning there. The form and spin that it starts from were the lowest at this charge in HSE06, in a search of many sites, shapes and spins in our DFT code, on an earlier build, in which this charge is stable for some Fermi levels. That leaves out states whose carrier spreads into the host's bands. Such a search misses a lower form in about 4% of cases. r²SCAN relaxed that start, and moved each light atom (C#2 and O#1) by ±0.02 Å along three axes. The other force constants began as the perfect supercell's in r²SCAN, with guessed springs for new bonds. Those that a local mode needs were then calculated, by further moves along it, until at least 95% of it lay along calculated moves. That analysis is by our own code. To compare methods, the screened hybrid HSE06 and the GGAs PBEsol and RPBE were each set to relax the defect in that cell, and to move it there along the highest of those modes, up to three (only the highest of a degenerate set), allowing for a small change in their shape. All keep that one lattice. Each method's own would change its values. There is no dispersion term, spin–orbit coupling, temperature or zero-point expansion of the lattice.", "lab_check": "For modes of heavier atoms, r²SCAN passed a check against 45 measured lines in semiconductors, with none in an oxide. It found no mode for one. Its harmonic values of the rest were 2.0% off on average and 9% at worst, and its changes between defects in one host were 8% off, with the right sign in 269 of the 270 that were over 3%. HSE06 was about 2% off, and PBEsol and RPBE 3 to 4% too low. Over both H and heavier atoms, 45 isotope shifts were 4.6% off. Most of the measured lines were read in abstracts, reviews and tables, and no mode in a gap of the host's bands was among them.", "known_error": "In 95 defects in oxides, nitrides and other crystals with wide gaps, a cell of about twice this size changed local modes by 0.5% on average and 2.6% at most, but for one that relaxed otherwise. A 2×2×2 k-mesh changed those of about 120 defects by 0.2% on average and 3% at most. Harder PAW files at 950 eV changed 115 defects' modes by 0.5% on average and 7% at most. Moving every atom changed three defects' by at most 0.2%. A mode near a band's edge can count as local in one cell and not in another, and one can be missed if it's weakly localised, above all in a gap, or if it lies mostly on a displaced neighbour. Under 1,000 cm⁻¹ HSE06's values, which come from its forces, are now and then rough. ", "definitions": "A local mode here lies outside the perfect crystal's phonon bands (over 1% above their top, or in a gap and 2.5% clear of them), and has at least 30% of its kinetic energy on the light atoms and their neighbours. The defect's other atoms may have modes of their own, which are given apart, and only where they were calculated and lie over 2% above the bands. The point group is that of the atoms within about 3 Å of the defect, to 0.05 Å. Modes that it makes degenerate are given as one, at their mean, since the cell's shape and its k-points can split them, and can lower the point group too. Wavenumbers are harmonic unless they're called anharmonic, and are for each element's commonest isotope. Whether a mode shows in infrared absorption or Raman scattering isn't calculated. A light atom's force constants and own wavenumbers are with every other atom held, along its three principal axes, and aren't lines of a spectrum. Its quartiles are those of the wavenumbers among which its kinetic energy along that axis is shared once all atoms move. Inside the host's bands these are rough, since they rest mostly on the perfect crystal's force constants, and are no sharp lines. A small v is a vacancy.", "structure_in_r²SCAN": {"shape": "One O lies 0.33 Å from a 4-fold site of C, with 3 Si at 1.84 Å. One C lies 0.52 Å from a 4-fold site of Si, with 3 C at 1.57 Å. Those two atoms are 2.74 Å apart.", "point_group": "C3v", "atoms_Å": {"O#1": "0.000 0.000 0.000", "C#2": "1.580 1.575 -1.586", "C#3": "2.288 2.284 -0.376", "C#4": "2.290 0.367 -2.296", "C#5": "0.370 2.287 -2.298", "Si#6": "-0.946 1.264 0.943", "Si#7": "-0.942 -0.941 -1.268", "Si#8": "1.267 -0.945 0.944", "C#9": "2.339 -1.951 -0.191"}, "largest_force_left_eV/Å": 0.005}, "electrons_in_r²SCAN": {"net_spin_μB": 1, "moments_in_the_atoms'_spheres_μB": {"C#2": 0.38}, "least_gap_within_one_spin_at_the_k_point_eV": 1.33, "energies_of_other_net_spins_above_it_unrelaxed_eV": {"3 μB": 2.81}}, "top_of_the_host's_phonon_bands_in_r²SCAN": "965 cm⁻¹, from the force constants of a perfect cell of 216 sites. Those lack the long-range field of the longest longitudinal optical waves, which may lie higher, or in a gap. Without that field a gap among the optical bands can also close, and a mode in it then isn't listed.", "local_modes": [{"r²SCAN_wavenumber_cm⁻¹": 717, "degeneracy": 1, "lies": "in the gap between the host's phonon bands, from 644 to 743 cm⁻¹", "motion": "It's mostly a motion of other atoms, with under a tenth of its kinetic energy on C#2 and O#1.", "shares_of_its_kinetic_energy": {"C#5": 0.28, "C#3": 0.14, "C#4": 0.1, "C#2": 0.05, "C#9": 0.02}, "moves_for_a_longest_of_1": {"O#1": "0.03 0.07 -0.06", "C#2": "-0.20 -0.28 0.24", "C#3": "0.57 0.43 -0.05", "C#4": "0.46 -0.03 -0.37", "C#5": "0.17 0.68 -0.72", "Si#6": "-0.06 0.07 0.04", "Si#7": "-0.07 -0.03 -0.06", "Si#8": "0.06 -0.05 0.05", "C#9": "-0.14 0.16 -0.16"}, "changes_of_bonds_with_those_moves": {"C#2–C#4": 0.38, "C#2–C#3": 0.45, "C#2–C#5": 0.58, "O#1–Si#7": 0.1, "O#1–Si#8": 0.13}, "isotopes_in_r²SCAN": [{"change": "¹³C in place of ¹²C at C#2", "wavenumber_cm⁻¹": 716, "shift_cm⁻¹": -1.3}], "by_method_cm⁻¹": {"r²SCAN": 717, "HSE06": 727, "PBEsol": 713, "RPBE": 715}, "methods'_range_as_%_of_their_mean": 1.9}, {"r²SCAN_wavenumber_cm⁻¹": 706, "degeneracy": 2, "split_in_this_cell_into_cm⁻¹": [707, 705], "lies": "in the gap between the host's phonon bands, from 644 to 743 cm⁻¹", "motion": "It's mostly a motion of other atoms, with under a tenth of its kinetic energy on C#2 and O#1.", "shares_of_its_kinetic_energy": {"C#4": 0.23, "C#3": 0.2, "C#5": 0.14, "C#9": 0.04}, "by_method_cm⁻¹": {"r²SCAN": 707, "HSE06": 713, "PBEsol": 685, "RPBE": 694}, "methods'_range_as_%_of_their_mean": 4.0}], "light_atoms_in_r²SCAN": [{"atom": "C#2", "neighbours_Å": {"C#4": 1.571, "C#3": 1.571, "C#5": 1.575}, "principal_axes": [{"axis": "-0.06 0.73 0.68", "force_constant_eV/Å²": 27.4, "own_wavenumber_cm⁻¹": 788, "quartiles_cm⁻¹": [580, 890, 950]}, {"axis": "0.82 -0.36 0.46", "force_constant_eV/Å²": 26.9, "own_wavenumber_cm⁻¹": 781, "quartiles_cm⁻¹": [590, 880, 950]}, {"axis": "0.58 0.58 -0.58", "force_constant_eV/Å²": 10.8, "own_wavenumber_cm⁻¹": 496, "quartiles_cm⁻¹": [420, 500, 510]}]}, {"atom": "O#1", "neighbours_Å": {"Si#6": 1.839, "Si#7": 1.839, "Si#8": 1.841}, "principal_axes": [{"axis": "-0.03 -0.70 -0.71", "force_constant_eV/Å²": 14.8, "own_wavenumber_cm⁻¹": 502, "quartiles_cm⁻¹": [450, 510, 550]}, {"axis": "0.82 -0.42 0.38", "force_constant_eV/Å²": 14.6, "own_wavenumber_cm⁻¹": 499, "quartiles_cm⁻¹": [440, 500, 530]}, {"axis": "-0.57 -0.58 0.59", "force_constant_eV/Å²": 10.5, "own_wavenumber_cm⁻¹": 423, "quartiles_cm⁻¹": [340, 420, 490]}]}], "bonds_by_method_Å": {"mean from C#2 to C#4, C#3 and C#5": {"r²SCAN": 1.572, "HSE06": 1.565, "PBEsol": 1.549, "RPBE": 1.558}, "mean from O#1 to Si#6, Si#7 and Si#8": {"r²SCAN": 1.84, "HSE06": 1.837, "PBEsol": 1.844, "RPBE": 1.849}}, "host_crystal": {"primitive_cell_Å": ["2.1783 -2.1783 0.0000", "-2.1783 0.0000 -2.1783", "2.1783 2.1783 0.0000"], "supercell_matrices": {"90 sites": [[1, 2, 4], [-1, 3, 1], [-4, -3, -2]]}}, "run_times": ["r²SCAN relaxation, force constants and local modes, in VASP, in the small cell (90 atoms): 3,564 s on 16 vCPUs (AMD EPYC).", "HSE06 relaxation and displacements, in VASP, in the small cell (90 atoms): 1,836 s on 32 vCPUs (AMD EPYC).", "PBEsol relaxation and displacements, in VASP, in the small cell (90 atoms): 356 s on 16 vCPUs (AMD EPYC).", "RPBE relaxation and displacements, in VASP, in the small cell (90 atoms): 429 s on 16 vCPUs (AMD EPYC).", "r²SCAN single point at another spin, in VASP, in the small cell (90 atoms): 152 s on 16 vCPUs (AMD EPYC)."]}